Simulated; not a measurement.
{"formula": "YPdCu4", "space_group": "P-6m2", "property": "Bader charges", "method": {"name": "r²SCAN, with Bader's analysis of the density", "program": "our DFT code", "known_error": "In our tests on over 100 crystals, our DFT code's and VASP's mean charges of an element differed by 0.01 e in the median, and by about 0.3 e at most, in perchlorates, where our DFT code's match a calculation with all the electrons."}, "notes": ["Sites are numbered by element in the order of the structure's list, and are given only where an element's atoms differ by 0.05 e or more.", "A Bader charge is not an oxidation state: in a salt it's usually smaller, and in an alloy it also counts how the atoms share the space.", "Our own script averages the atoms' charges, and gives any maximum of the density on a bond between two like atoms of a non-metal or metalloid to those atoms.", "Electrons between the atoms, as in an electride, count as an atom's unless the density has a maximum there."], "values": {"mean_charges_e": {"Y": 1.77, "Pd": -0.84, "Cu": -0.23}, "charges_of_unlike_sites_e": {"Cu1": -0.29, "Cu2": -0.21}, "mean_basin_volumes_Å3": {"Y": 15.3, "Pd": 18.4, "Cu": 14.3}}, "structure": {"cell": {"a": 5.023, "c": 4.17}, "sites": [["Y", "1a", 0, 0, 0], ["Pd", "1c", "1/3", "2/3", 0], ["Cu", "1e", "2/3", "1/3", 0], ["Cu", "3k", 0.5033, 0.4967, 0.5]], "relaxed_in": "r²SCAN", "starting_structure": "a guess, made by putting other elements into another crystal's structure, and relaxing or resizing it with learned potentials"}, "ground_state": {"method": "r²SCAN", "program": "our DFT code", "energy_above_hull_meV_per_atom": 28, "magnetic_order": "none"}, "notes_on_the_results": {"notes": ["The remaining notes are on the crystal's structure and ground state.", "The crystal lies 28 meV per atom above another structure of this formula, one built by analogy with a form of TbPdCu₄, in space group F-43m."]}, "run_times": {"this_property": ["Our DFT code, r²SCAN single point with Bader charges (6 atoms, 1,200 k-points): 56 s on 4 vCPUs (Intel Xeon)."]}}